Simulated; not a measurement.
{"property": "structure and energy of a dislocation's core", "host": "ZnSe", "host_structure": "zinc-blende", "dislocation": "perfect 60° dislocation", "burgers_vector": "1/2⟨110⟩, 4.01 Å long", "line": "⟨110⟩", "glide_plane": "{111}", "form": "another bonding, which relaxed from the start 'shuffle set, reconstructed'", "series": "The perfect 60° dislocation by host and by form, and the dislocations of ZnSe.", "cell": "A periodic cell of 288 atoms, 8.0 Å long along the line, has two straight dislocations of opposite sign. Each lies 19 Å from the nearest other, and the cell was strained to cancel its mean normal stresses across the line, which leaves shear stresses of up to 0.5 GPa. They were begun undissociated, and the cell is too small for widely split partials. The two cores are chemically unlike, and can carry opposite charges, which shifts each one's electrostatic potential.", "method": "Plane-wave PAW DFT, at 0 K, with no vibrations or spin–orbit coupling. Every run has a cutoff of 330 eV (the middle of its fade, and below the program's default for many elements), with the DFT code's larger frozen core for Se, and Gaussian smearing of 0.01 eV. r²SCAN relaxed the structures, at its own lattice. The values in HSE06 and a dielectric-dependent r²SCAN hybrid (15.6% exact exchange, which is 1/ε∞ in r²SCAN) are single points on those. Each supercell's energy follows the DFT code's search for lower electronic states, magnetic ones included. Forces are under 0.005 eV/Å on a 1×1×2 k-mesh that is shifted by a quarter step. The final energies and bands are on Γ-centred meshes, of 1×1×6 in r²SCAN, and 1×1×4 in HSE06 and the dielectric-dependent r²SCAN hybrid.", "search": "Classical potentials, fitted to other crystals of this sort or to this one, relaxed 9527 starts from elasticity, some after heating. DFT relaxed 4 of their low or well-known forms. The learned potential PET-MAD then relaxed 480 random leaps from the lowest, and DFT relaxed 4 of its other forms. Any that then split widely, glided or reacted with its partner is left out, though it may be lower. Only neutral, stoichiometric cells of this period were tried.", "definition": "Energies are for each Å of one dislocation, as the mean of the two. The excess is over the same atoms in the perfect crystal, and depends on this cell. The core's energy is that less the array's anisotropic elastic energy, such that a lone dipole of width d along x has 2 E_core + 2 K ln(d/b). So it depends on the choice of b as the core's radius. The excess volume is the cell's over the crystal's for the same atoms, at the crystal's length along the line. It includes the change that would cancel the relaxation's leftover stress, by linear elasticity. Forms are compared by the core's energy, with r²SCAN's elastic energies in every method.", "known_errors": "This kind of calculation missed its check against measurements. Only 4 of 11 HSE06 level depths were within a factor of 1.5 (median error 61%), and those of partials in CdTe, ZnSe and GaN, which charge each other in these cells, were 680–850% too deep. r²SCAN matched 9 of 11 imaged forms, no better than guessing, missing AlN's edge and GaN's mixed core. Two spacings in CdTe were 1% and 11% too wide. Energies and bond lengths are unchecked. For the lowest forms of 12 partials and Lomer dislocations, a cell with 1.8 times the atoms changed the core's energy by 0.005 eV/Å (2%) on average, and the array's HSE06 gap by 0.05 eV (5%). Split and metallic cores can change several times as much. In 19 random cases, twice as many leaps from another seed found a lower form twice, by up to 0.015 eV/Å (4%), and once missed the first search's, by 0.07 eV/Å (12%). In 58 tests of r²SCAN, PBEsol and RPBE on small cells, these settings gave forces within 0.5% of those at 600 eV with the default cores.", "excess_energy_eV_per_ang": {"r²SCAN": 0.792, "HSE06": 0.776, "dielectric-dependent r²SCAN hybrid": 0.811}, "in_r²SCAN": {"prefactor_K_eV_per_ang": 0.316, "excess_volume_ang3_per_ang": 2.4, "crystal": {"lattice_ang": {"a": 5.667}, "stiffness_GPa": {"C11": 90, "C12": 53, "C44": 41}}}, "forms": {"energy_over_r²SCAN's_lowest_form_eV_per_ang": {"Zn core: a bonding that the learned potential proposed, split or spread over 8 Å; Se core: a bonding that the learned potential proposed, split or spread over 16 Å": {"r²SCAN": 0.0, "HSE06": 0.0, "dielectric-dependent r²SCAN hybrid": 0.0}, "another bonding, which relaxed from the start 'shuffle set, reconstructed'": {"r²SCAN": 0.009, "HSE06": -0.038, "dielectric-dependent r²SCAN hybrid": -0.027}, "another bonding, which relaxed from the start 'glide set, with a 5/7 ring and its core atoms paired along the line' (rings as seen along the line)": {"dielectric-dependent r²SCAN hybrid": 0.08}}, "caution": "Some of these results are doubtful; see the notes after them.", "starts_that_gave_no_form_of_their_own": {"shuffle set, with a fivefold column": "The two dislocations glided towards each other."}, "notes_on_the_results": {"caution": ["The forms' two cores ended from 20 to 22 Å apart along x. The elastic term makes up for that only roughly: one 60° core of Si differed by 0.06 eV/Å (18%) between 17 and 21 Å."]}}, "Kohn_Sham_levels": {"about": "In eV above the perfect crystal's valence edge, as the potential at the atoms farthest from the cores places it, and at the mesh's k-points. They include the shifts from the array's strain. Where has_gap is false, bands overlap or are partly filled. bands has up to four filled and four empty ones that reach into the gap (in a magnetic cell each is one spin's), each as its lowest and highest level, its filling, and at its end nearest mid-gap its shares within 2.3 bonds of the Se core and the Zn core (where an even spread gives 0.11).", "r²SCAN": {"crystal's_gap": 1.88, "highest_filled_level": 0.52, "lowest_empty_level": 1.58, "has_gap": true}, "HSE06": {"crystal's_gap": 2.42, "highest_filled_level": 0.55, "lowest_empty_level": 2.11, "has_gap": true, "bands": [[0.0, 0.21, 1.0, 0.85, 0.0], [0.0, 0.25, 1.0, 0.78, 0.0], [0.24, 0.33, 1.0, 0.72, 0.0], [0.33, 0.55, 1.0, 0.7, 0.01], [2.11, 3.23, 0.0, 0.05, 0.39]]}, "dielectric-dependent r²SCAN hybrid": {"crystal's_gap": 2.83, "highest_filled_level": 0.55, "lowest_empty_level": 2.49, "has_gap": true}}, "structure_in_r²SCAN": {"about": "z is along the line, and y normal to {111}. The atoms nearest to a core are given as element, x, y and z in Å from its middle, and Löwdin charge in e (less the cell's mean). Atoms count as bonded within 1.2 times the crystal's bond, and like ones that share no unlike neighbour within 1.22 times their covalent radii's sum and 1.4 bonds (1.5 if both lack a neighbour). A core is named after the element of most of its oddly bonded atoms.", "cell_ang": [[19.13, -19.66, -1.02], [22.68, 19.66, 1.02], [0.0, 0.0, 8.01]], "Se core": {"period_ang": 4.01, "in_8.01_ang_of_line": {"rings_of_3_4_5_or_7_atoms": {"4": 2}, "atoms_without_their_four_usual_neighbours": {"Se bonded to 3 Zn": 2}}, "shortest_and_longest_bonds_ang": {"Zn–Se": [2.38, 2.69]}, "least_and_greatest_bond_angle_deg": [79, 145], "least_and_greatest_Voronoi_volume_percent_over_the_crystal's": [-8.0, 18.4], "electron's_potential_energy_around_it_over_the_far_atoms'_eV": 0.26, "atoms": ["Zn 1.52 -0.15 6.59 1.15", "Zn 1.52 -0.15 2.59 1.15", "Se -0.37 1.52 5.65 -1.14", "Se -0.37 1.52 1.64 -1.14", "Se -1.78 -1.55 2.25 -1.14", "Se -1.78 -1.55 6.26 -1.14", "Se 2.36 -1.40 0.65 -1.10", "Se 2.36 -1.40 4.66 -1.10", "Zn -1.47 2.41 7.63 1.15", "Zn -1.47 2.41 3.62 1.15", "Zn -3.04 -0.93 4.22 1.14", "Zn -3.04 -0.93 0.21 1.14", "Zn 1.61 2.83 5.31 1.16", "Zn 1.61 2.83 1.31 1.16", "Se 2.68 1.94 3.30 -1.20", "Se 2.68 1.94 7.31 -1.20", "Se -3.71 1.55 3.86 -1.16", "Se -3.71 1.55 7.87 -1.16", "Zn -1.58 -3.93 2.38 1.14", "Zn -1.58 -3.93 6.39 1.14", "Zn 2.06 -3.90 0.64 1.14", "Zn 2.06 -3.90 4.64 1.14"]}, "Zn core": {"period_ang": 4.01, "in_8.01_ang_of_line": {"rings_of_3_4_5_or_7_atoms": {}, "atoms_without_their_four_usual_neighbours": {"Se bonded to 3 Zn": 2, "Zn bonded to 3 Se": 4}}, "shortest_and_longest_bonds_ang": {"Zn–Se": [2.3, 2.61]}, "least_and_greatest_bond_angle_deg": [91, 139], "least_and_greatest_Voronoi_volume_percent_over_the_crystal's": [-7.3, 31.8], "electron's_potential_energy_around_it_over_the_far_atoms'_eV": -0.27, "atoms": ["Se -1.57 0.31 1.02 -1.16", "Se -1.57 0.31 5.03 -1.16", "Zn 0.39 -2.47 6.46 1.13", "Zn 0.39 -2.48 2.45 1.13", "Zn 2.29 1.55 1.76 1.12", "Zn 2.30 1.55 5.77 1.12", "Zn -2.63 1.20 3.03 1.14", "Zn -2.63 1.20 7.04 1.14", "Se 3.17 0.50 7.80 -1.14", "Se 3.17 0.51 3.79 -1.14", "Zn -2.67 -1.82 0.83 1.15", "Zn -2.67 -1.82 4.83 1.15", "Se 1.62 -2.83 0.45 -1.15", "Se 1.62 -2.83 4.46 -1.15", "Se -1.83 -2.97 6.81 -1.16", "Se -1.83 -2.97 2.80 -1.16", "Se 1.48 3.77 5.54 -1.13", "Se 1.48 3.77 1.54 -1.12", "Zn 3.84 -1.91 4.18 1.16", "Zn 3.84 -1.91 0.18 1.16", "Se -2.23 3.72 7.25 -1.14", "Se -2.23 3.72 3.25 -1.14", "Zn 0.10 4.53 3.46 1.14", "Zn 0.10 4.53 7.47 1.14"]}}, "run_times": ["r²SCAN relaxations of a clean dipole's atoms and cell, in the DFT code, 8 runs (288 atoms): 634 to 1,540 s each on 16 vCPUs (AMD EPYC).", "r²SCAN single point of a clean dipole, with a search for lower electronic states, in the DFT code (288 atoms): 24 s on one H200.", "HSE06 single point of a clean dipole, with a search for lower electronic states, in the DFT code (288 atoms): 47 s on one H200.", "dielectric-dependent r²SCAN hybrid single point of a clean dipole, with a search for lower electronic states, in the DFT code (288 atoms): 56 s on one H200.", "a search for other forms of the cores, with the learned potential PET-MAD, 3 runs (288 atoms): 662 to 780 s each on 16 vCPUs (AMD EPYC).", "r²SCAN single point of the perfect supercell, with a search for lower electronic states, in the DFT code (288 atoms): 22 s on one H200.", "HSE06 single point of the perfect supercell, with a search for lower electronic states, in the DFT code (288 atoms): 31 s on one H100.", "dielectric-dependent r²SCAN hybrid single point of the perfect supercell, with a search for lower electronic states, in the DFT code (288 atoms): 44 s on one H200."]}